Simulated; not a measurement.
{"material": "P2₁/m V₂O₅(001) on Pnma Mg₂SiO₄(101)", "family": "junctions of semiconductors and insulators", "design": {"substrate": "Mg2SiO4", "film": "V2O5", "fit": 1}, "method": "One abrupt interface between two stoichiometric slabs in vacuum, at 0 K, with the film strained to the substrate. Indices are on the axes of each space group's standard setting. Each crystal was relaxed beforehand in r²SCAN+rVV10 in VASP. The learned potential PET-MAD ranked its faces and endings, and with D3 chose the arrangement, and but for magnetic metals and some other magnets set the film's thinning and inner displacements and each slab's far face, which DFT holds as they are. r²SCAN+rVV10 in our DFT code (PAW, 480 eV, dipole correction) relaxed up to 6 Å on each side of the interface, and the same atoms of each slab alone, for up to three pairs of endings. The values are those of the pair with the highest work of separation less the cost of its two cuts, which is the potential's less what the bare slabs gain in DFT. Band edges are those of the unstrained bulk crystals in HSE06, plus any spin–orbit shift from r²SCAN in VASP, lined up by the atoms' potentials in each slab's middle, and followed to the interface along any field there.", "check_against_measurements": {"summary": "The valence offsets were compared with published measurements on 103 pairs, whatever face was measured, and the conduction offsets on 40, many of them derived from measured gaps. They were 0.91 and 0.93 eV off (root mean square). Half of the valence offsets were within 0.38 eV, but 19 missed by over 1 eV, and the worst by 3.9 eV. Sorted afterwards, those with a face that is said to be made neutral by a partly filled plane, or with a warning of a field, did no better than predicting no change, and those with a gap of over 6 eV were about 1.2 eV off. The work and the dipole are unchecked. About a fifth of the library was added after this comparison: most of its magnets, ordered alloys and semimetals, every crystal of over 24 atoms, and those with Pr, Nd or a noble gas.", "properties": {"valence offset": {"bar": "missed, with a mean error in a change of 0.92 eV, against a bar of 0.35 and 1.76 for predicting no change", "least_change_taken_as_resolved": "0.95 eV"}, "conduction offset": {"bar": "missed, with a mean error in a change of 0.70 eV, against a bar of 0.35 and 1.42 for predicting no change", "least_change_taken_as_resolved": "0.95 eV"}}}, "warnings": ["Only those faces of Mg₂SiO₄ that have small cells were tried, so it may have one of lower energy.", "Nothing tests how far the two crystals would react in time, or whether this interface could be grown. Other faces, endings or oxygen contents can give very different values."], "caution": "Some of these results are doubtful; see the notes after them.", "substrate": {"formula": "Mg2SiO4", "space_group": "Pnma", "lattice_lengths_A": [10.116, 5.941, 4.739], "face": "(101)", "cells_in_the_ending": 1, "outer_planes_before_relaxing": "Mg₂, O₃ at 0.5 Å, Mg₂O at 1.1 Å, SiO₂ at 1.4 Å (the cut goes through a plane of Mg₄, and leaves it partly filled, with Mg₂)", "on_the_relaxed_bare_face": "each element's outermost atom lies at a depth of 0.0 Å for Mg, 0.1 Å for O and 0.9 Å for Si", "hse06_gap_eV": 6.78, "r2scan_rvv10_gap_without_spin_orbit_coupling_eV": 5.67, "spin_orbit_coupling_included": false, "bare_ionisation_energy_eV": 6.37, "bare_electron_affinity_eV": -0.41}, "film": {"formula": "V2O5", "space_group": "P2_1/m", "lattice_lengths_A": [6.248, 3.549, 6.996], "face": "(001)", "cells_in_the_ending": 1, "outer_planes_before_relaxing": "O, VO at 1.5 Å, O₂ at 2.2 Å, V at 2.8 Å", "on_the_relaxed_bare_face": "each element's outermost atom lies at a depth of 0.0 Å for O and 1.5 Å for V", "note": "The lattice lengths are the unstrained crystal's, and the bare levels the strained film's.", "hse06_gap_eV": 2.83, "r2scan_rvv10_gap_without_spin_orbit_coupling_eV": 1.75, "spin_orbit_coupling_included": false, "bare_ionisation_energy_eV": 9.78, "bare_electron_affinity_eV": 6.95}, "fit": "3 cells of V₂O₅(001) on 1 of Mg₂SiO₄(101), with [100] along [010], in 66.4 Å² and 266 atoms; the film is strained by +4.9% and −4.9% in the plane and −0.5% along its normal", "values": {"valence_offset_eV": -1.63, "conduction_offset_eV": -5.57, "work_of_separation_J_per_m2": 0.66, "shortest_distance_across_A": 1.96, "interface_dipole_eV": 1.79, "alignment": "staggered (type II), with the lower conduction edge in V₂O₅ and the higher valence edge in Mg₂SiO₄"}, "standard_errors": {"valence_offset_eV": 0.2, "conduction_offset_eV": 0.2, "interface_dipole_eV": 0.2}, "definitions": {"valence_offset_eV": "The film's valence edge less the substrate's.", "conduction_offset_eV": "The film's conduction edge less the substrate's.", "work_of_separation_J_per_m2": "The energy to part the interface into two relaxed slabs, with the film still strained.", "shortest_distance_across_A": "The shortest distance between an atom of the substrate and one of the film.", "interface_dipole_eV": "How far joining raises the film's levels against the substrate's, from where a common vacuum level puts them.", "standard_errors": "Rough allowances for tied endings, a field in a slab, charge in r²SCAN's bands or a semimetal's gap on the k-mesh. They aren't statistical, and leave out the method's own error."}, "search": ["the learned potential PET-MAD, with D3's dispersion, relaxed 32 placings, and has a work of separation of 0.99 J/m² for this one", "Mg₂SiO₄ ends, before relaxing and in one cell of its face, in Mg₂, O₃ at 0.5 Å, Mg₂O at 1.1 Å, SiO₂ at 1.4 Å (the cut goes through a plane of Mg₄, and leaves it partly filled, with Mg₂)", "V₂O₅ ends, before relaxing and in one cell of its face, in O, VO at 1.5 Å, O₂ at 2.2 Å, V at 2.8 Å"], "other_endings": [], "bonding": "shortest distance across 1.96 Å (O–Mg, the film's atom first); contacts within 1.17 times their covalent radii and 0.7 Å of both atoms' shortest: O–Mg 4.5 per nm² at 1.96–2.38 Å", "structure": {"cell_A": [[5.941, 0.0, 0.0], [0.0, 11.171, 0.0], [0.0, 0.0, 57.6]], "symbols": "Mg Mg O O O O Mg Mg O O Si O O Si Si O O Si O O Mg Mg O O O O Mg Mg Mg Mg O O O O Mg Mg O O Si O O Si Si O O Si O O Mg Mg O O O O Mg Mg Mg Mg O O O O Mg Mg O O Si O O Si Si O O Si O O Mg Mg O O O O Mg Mg Mg Mg O O O O Mg Mg O O Si O O Si Si O O Si O O Mg Mg O O O O Mg Mg Mg Mg O O O O Mg Mg O O Si O O Si Si O O Si O O Mg Mg O O O O Mg Mg O O V O O V O O V O O V O O O O V O O V O O V O O V O O O O V O O V O O V O O V O O O O V O O V O O V O O V O O O O V O O V O O V O O V O O O O V O O V O O V O O V O O O O V O O V O O V O O V O O O O V O O V O O V O O V O O O O V O O V O O V O O V O O", "substrate_atoms": 140, "positions_from_the_learned_potential_A": [[3.25, 6.97, 7.25], [2.53, 1.66, 7.27], [0.02, 3.23, 7.4], [3.18, 3.46, 7.33], [4.55, 8.26, 7.45], [1.62, 7.9, 7.85], [1.47, 4.22, 8.24], [1.49, 9.77, 8.45], [1.43, 0.59, 8.37], [4.22, 1.32, 8.22], [4.57, 2.93, 8.14], [0.21, 5.77, 8.83], [2.75, 5.82, 8.74], [4.5, 8.8, 8.94], [1.42, 6.79, 9.06], [5.77, 9.73, 9.39], [3.22, 9.75, 9.34], [1.44, 1.35, 9.8], [1.53, 3.0, 9.77], [4.5, 3.53, 9.71], [4.48, 5.64, 9.95], [4.41, 0.2, 9.94], [4.45, 7.68, 10.18], [1.48, 7.47, 10.54], [0.12, 1.09, 10.73], [2.73, 1.02, 10.76], [2.99, 8.73, 11.19], [3.01, 3.1, 11.15], [5.94, 3.15, 11.16], [5.92, 8.72, 11.22], [5.76, 5.19, 11.68], [3.17, 5.18, 11.66], [4.45, 10.01, 11.81], [1.48, 9.77, 12.16], [1.49, 6.16, 12.31], [1.49, 0.61, 12.41], [1.49, 2.76, 12.58], [4.46, 3.19, 12.61], [4.46, 4.85, 12.62], [0.19, 7.77, 13.07], [2.78, 7.77, 13.07], [4.46, 10.73, 13.25], [1.49, 8.71, 13.42], [5.75, 0.5, 13.59], [3.16, 0.5, 13.59], [1.49, 3.42, 14.05], [1.49, 5.08, 14.06], [4.46, 5.51, 14.09], [4.46, 7.65, 14.26], [4.46, 2.1, 14.33], [4.46, 9.67, 14.52], [1.49, 9.42, 14.88], [0.19, 3.09, 15.0], [2.78, 3.09, 15.0], [2.97, 10.72, 15.48], [2.97, 5.14, 15.48], [0.0, 5.14, 15.48], [0.0, 10.72, 15.48], [5.75, 7.19, 15.96], [3.16, 7.19, 15.96], [4.46, 0.86, 16.08], [1.49, 0.61, 16.44], [1.49, 8.18, 16.63], [1.49, 2.62, 16.7], [1.49, 4.77, 16.87], [4.46, 5.2, 16.91], [4.46, 6.86, 16.91], [0.19, 9.78, 17.37], [2.78, 9.78, 17.37], [4.46, 1.57, 17.54], [1.49, 10.72, 17.72], [5.75, 2.51, 17.89], [3.16, 2.51, 17.89], [1.49, 5.43, 18.34], [1.49, 7.09, 18.35], [4.46, 7.52, 18.38], [4.46, 9.66, 18.55], [4.46, 4.11, 18.62], [4.46, 0.51, 18.81], [1.49, 0.26, 19.17], [0.19, 5.1, 19.29], [2.78, 5.1, 19.29], [2.97, 1.56, 19.77], [2.97, 7.15, 19.77], [0.0, 7.15, 19.77], [0.0, 1.56, 19.77], [5.75, 9.2, 20.25], [3.16, 9.2, 20.25], [4.46, 2.87, 20.38], [1.49, 2.62, 20.73], [1.49, 10.19, 20.92], [1.49, 4.63, 21.0], [1.49, 6.78, 21.16], [4.46, 7.21, 21.2], [4.46, 8.87, 21.2], [0.19, 0.62, 21.66], [2.78, 0.62, 21.66], [4.46, 3.58, 21.83], [1.49, 1.56, 22.01], [5.75, 4.52, 22.18], [3.16, 4.52, 22.18], [1.49, 7.44, 22.64], [1.49, 9.1, 22.64], [4.46, 9.54, 22.65], [4.45, 0.49, 22.87], [4.46, 6.11, 22.99], [4.45, 2.51, 23.08], [1.49, 2.29, 23.43], [0.19, 7.11, 23.57], [2.79, 7.1, 23.54], [2.96, 3.56, 24.1], [2.98, 9.13, 24.11], [0.05, 9.18, 24.12], [0.0, 3.54, 24.11], [5.74, 0.07, 24.48], [3.14, 0.05, 24.5], [4.45, 4.84, 24.66], [1.48, 4.6, 25.06], [1.48, 0.95, 25.33], [1.49, 6.64, 25.35], [1.53, 8.77, 25.48], [4.49, 9.27, 25.45], [4.45, 10.93, 25.45], [0.21, 2.56, 25.95], [2.77, 2.59, 25.95], [4.4, 5.53, 26.15], [1.49, 3.54, 26.36], [5.74, 6.46, 26.5], [3.21, 6.58, 26.33], [1.6, 9.35, 27.05], [1.39, 10.99, 26.98], [4.48, 0.5, 26.87], [4.43, 2.49, 27.01], [4.47, 8.08, 27.06], [4.51, 4.41, 27.32], [1.46, 4.15, 27.82], [0.21, 8.91, 27.81], [2.93, 8.94, 27.84], [5.7, 10.79, 28.04], [0.08, 5.37, 28.17], [0.59, 8.83, 50.35], [2.87, 8.58, 48.96], [1.02, 8.8, 48.85], [1.07, 6.77, 48.31], [5.26, 8.57, 47.96], [3.7, 8.51, 47.47], [3.46, 6.73, 47.07], [1.72, 8.62, 46.63], [1.46, 6.82, 46.24], [5.86, 6.78, 45.72], [4.11, 8.58, 45.36], [4.15, 6.56, 44.84], [2.31, 6.74, 44.76], [0.67, 8.69, 43.42], [4.47, 6.59, 43.31], [2.82, 8.54, 41.96], [1.01, 8.68, 41.88], [1.03, 6.7, 41.31], [5.21, 8.47, 41.05], [3.7, 8.66, 40.46], [3.44, 6.7, 40.09], [1.66, 8.58, 39.67], [1.4, 6.62, 39.3], [5.83, 6.8, 38.71], [4.07, 8.58, 38.45], [4.09, 6.6, 37.88], [2.28, 6.74, 37.8], [0.64, 8.69, 36.45], [4.44, 6.59, 36.35], [2.85, 8.44, 35.01], [1.0, 8.65, 34.94], [1.06, 6.64, 34.38], [5.25, 8.45, 34.04], [3.7, 8.43, 33.54], [3.45, 6.59, 33.09], [1.7, 8.48, 32.68], [1.46, 6.74, 32.33], [5.85, 6.65, 31.83], [4.08, 8.45, 31.46], [4.12, 6.4, 30.94], [2.32, 6.62, 30.79], [4.78, 6.4, 29.46], [0.59, 1.38, 50.35], [2.87, 1.13, 48.96], [1.02, 1.36, 48.85], [1.07, 10.5, 48.31], [5.26, 1.12, 47.96], [3.7, 1.06, 47.47], [3.46, 10.46, 47.07], [1.72, 1.17, 46.63], [1.46, 10.55, 46.24], [5.86, 10.5, 45.72], [4.11, 1.13, 45.36], [4.15, 10.28, 44.84], [2.31, 10.46, 44.76], [0.67, 1.24, 43.42], [4.47, 10.31, 43.31], [2.82, 1.09, 41.96], [1.01, 1.23, 41.88], [1.03, 10.42, 41.31], [5.21, 1.02, 41.05], [3.7, 1.21, 40.46], [3.44, 10.42, 40.09], [1.66, 1.13, 39.67], [1.4, 10.35, 39.3], [5.83, 10.53, 38.71], [4.07, 1.13, 38.45], [4.09, 10.32, 37.88], [2.28, 10.46, 37.8], [0.64, 1.24, 36.45], [4.44, 10.31, 36.35], [2.84, 1.02, 35.03], [1.01, 1.22, 34.94], [1.07, 10.36, 34.4], [5.24, 1.02, 34.08], [3.7, 1.03, 33.57], [3.44, 10.33, 33.13], [1.67, 1.06, 32.72], [1.4, 10.46, 32.4], [5.8, 10.37, 31.93], [4.06, 1.02, 31.56], [4.01, 10.17, 31.07], [2.24, 10.37, 30.86], [4.62, 10.47, 29.63], [0.59, 5.1, 50.35], [2.87, 4.85, 48.96], [1.02, 5.08, 48.85], [1.07, 3.05, 48.31], [5.26, 4.84, 47.96], [3.7, 4.78, 47.47], [3.46, 3.01, 47.07], [1.72, 4.89, 46.63], [1.46, 3.1, 46.24], [5.86, 3.06, 45.72], [4.11, 4.86, 45.36], [4.15, 2.83, 44.84], [2.31, 3.02, 44.76], [0.67, 4.97, 43.42], [4.47, 2.86, 43.31], [2.82, 4.81, 41.96], [1.01, 4.96, 41.88], [1.03, 2.97, 41.31], [5.21, 4.75, 41.05], [3.7, 4.94, 40.46], [3.44, 2.98, 40.09], [1.66, 4.85, 39.67], [1.4, 2.9, 39.3], [5.83, 3.08, 38.71], [4.07, 4.86, 38.45], [4.09, 2.87, 37.88], [2.28, 3.02, 37.8], [0.64, 4.97, 36.45], [4.44, 2.86, 36.35], [2.85, 4.75, 35.02], [1.0, 4.94, 34.94], [1.05, 2.94, 34.37], [5.24, 4.75, 34.03], [3.68, 4.71, 33.55], [3.45, 2.89, 33.15], [1.71, 4.76, 32.67], [1.43, 3.0, 32.33], [5.84, 2.94, 31.76], [4.1, 4.72, 31.41], [4.11, 2.65, 30.9], [2.31, 2.89, 30.83], [4.52, 2.44, 29.38]], "relaxed_positions_A": [[3.25, 6.97, 7.25], [2.53, 1.66, 7.27], [0.02, 3.23, 7.4], [3.18, 3.46, 7.33], [4.55, 8.26, 7.45], [1.62, 7.9, 7.85], [1.47, 4.22, 8.24], [1.49, 9.77, 8.45], [1.43, 0.59, 8.37], [4.22, 1.32, 8.22], [4.57, 2.93, 8.14], [0.21, 5.77, 8.83], [2.75, 5.82, 8.74], [4.5, 8.8, 8.94], [1.42, 6.79, 9.06], [5.77, 9.73, 9.39], [3.22, 9.75, 9.34], [1.44, 1.35, 9.8], [1.53, 3.0, 9.77], [4.5, 3.53, 9.71], [4.48, 5.64, 9.95], [4.41, 0.2, 9.94], [4.45, 7.68, 10.18], [1.48, 7.47, 10.54], [0.12, 1.09, 10.73], [2.73, 1.02, 10.76], [2.99, 8.73, 11.19], [3.01, 3.1, 11.15], [5.94, 3.15, 11.16], [5.92, 8.72, 11.22], [5.76, 5.19, 11.68], [3.17, 5.18, 11.66], [4.45, 10.01, 11.81], [1.48, 9.77, 12.16], [1.49, 6.16, 12.31], [1.49, 0.61, 12.41], [1.49, 2.76, 12.58], [4.46, 3.19, 12.61], [4.46, 4.85, 12.62], [0.19, 7.77, 13.07], [2.78, 7.77, 13.07], [4.46, 10.73, 13.25], [1.49, 8.71, 13.42], [5.75, 0.5, 13.59], [3.16, 0.5, 13.59], [1.49, 3.42, 14.05], [1.49, 5.08, 14.06], [4.46, 5.51, 14.09], [4.46, 7.65, 14.26], [4.46, 2.1, 14.33], [4.46, 9.67, 14.52], [1.49, 9.42, 14.88], [0.19, 3.09, 15.0], [2.78, 3.09, 15.0], [2.97, 10.72, 15.48], [2.97, 5.14, 15.48], [0.0, 5.14, 15.48], [0.0, 10.72, 15.48], [5.75, 7.19, 15.96], [3.16, 7.19, 15.96], [4.46, 0.86, 16.08], [1.49, 0.61, 16.44], [1.49, 8.18, 16.63], [1.49, 2.62, 16.7], [1.49, 4.77, 16.87], [4.46, 5.2, 16.91], [4.46, 6.86, 16.91], [0.19, 9.78, 17.37], [2.78, 9.78, 17.37], [4.46, 1.57, 17.54], [1.49, 10.72, 17.72], [5.75, 2.51, 17.89], [3.16, 2.51, 17.89], [1.49, 5.43, 18.34], [1.49, 7.09, 18.35], [4.46, 7.52, 18.38], [4.46, 9.66, 18.55], [4.46, 4.11, 18.62], [4.46, 0.51, 18.81], [1.49, 0.26, 19.17], [0.19, 5.1, 19.29], [2.78, 5.1, 19.29], [2.97, 1.56, 19.77], [2.97, 7.15, 19.77], [0.0, 7.15, 19.77], [0.0, 1.56, 19.77], [5.75, 9.2, 20.25], [3.16, 9.2, 20.25], [4.46, 2.87, 20.38], [1.49, 2.62, 20.73], [1.49, 10.19, 20.92], [1.49, 4.63, 21.0], [1.49, 6.78, 21.16], [4.46, 7.21, 21.2], [4.46, 8.87, 21.2], [0.19, 0.62, 21.66], [2.78, 0.62, 21.66], [4.46, 3.58, 21.83], [1.49, 1.56, 22.01], [5.75, 4.52, 22.18], [3.16, 4.52, 22.18], [1.49, 7.44, 22.64], [1.49, 9.1, 22.64], [4.46, 9.53, 22.67], [4.46, 0.5, 22.82], [4.46, 6.12, 22.93], [4.45, 2.52, 23.1], [1.48, 2.27, 23.46], [0.19, 7.11, 23.59], [2.79, 7.1, 23.56], [2.95, 3.57, 24.07], [2.98, 9.15, 24.07], [0.03, 9.19, 24.08], [0.01, 3.56, 24.08], [5.75, 0.07, 24.51], [3.14, 0.06, 24.53], [4.45, 4.85, 24.69], [1.48, 4.6, 25.09], [1.49, 0.98, 25.27], [1.49, 6.63, 25.3], [1.52, 8.76, 25.48], [4.48, 9.28, 25.47], [4.45, 10.94, 25.46], [0.21, 2.56, 25.98], [2.77, 2.59, 25.97], [4.4, 5.53, 26.16], [1.49, 3.54, 26.37], [5.73, 6.48, 26.52], [3.19, 6.58, 26.36], [1.58, 9.33, 27.03], [1.44, 10.97, 26.99], [4.5, 0.5, 26.9], [4.43, 2.5, 26.99], [4.47, 8.09, 27.03], [4.51, 4.43, 27.36], [1.46, 4.13, 27.85], [0.19, 8.94, 27.82], [2.89, 8.9, 27.86], [5.74, 10.85, 28.08], [0.11, 5.4, 28.17], [0.59, 8.68, 50.34], [2.87, 8.43, 48.95], [1.02, 8.65, 48.85], [1.07, 6.62, 48.31], [5.26, 8.42, 47.96], [3.7, 8.36, 47.47], [3.46, 6.58, 47.07], [1.73, 8.47, 46.63], [1.46, 6.67, 46.24], [5.86, 6.63, 45.72], [4.11, 8.43, 45.36], [4.15, 6.41, 44.83], [2.32, 6.59, 44.76], [0.67, 8.54, 43.41], [4.47, 6.44, 43.31], [2.83, 8.39, 41.96], [1.02, 8.53, 41.87], [1.03, 6.55, 41.31], [5.21, 8.32, 41.05], [3.7, 8.51, 40.46], [3.44, 6.55, 40.09], [1.66, 8.43, 39.66], [1.4, 6.48, 39.3], [5.83, 6.65, 38.71], [4.07, 8.43, 38.45], [4.09, 6.45, 37.88], [2.28, 6.59, 37.8], [0.64, 8.54, 36.45], [4.44, 6.44, 36.34], [2.86, 8.34, 35.0], [1.01, 8.5, 34.94], [1.06, 6.53, 34.38], [5.24, 8.35, 34.06], [3.7, 8.33, 33.52], [3.45, 6.49, 33.08], [1.69, 8.38, 32.71], [1.43, 6.58, 32.35], [5.83, 6.53, 31.83], [4.06, 8.36, 31.46], [4.09, 6.34, 30.94], [2.29, 6.51, 30.8], [4.74, 6.37, 29.46], [0.59, 1.23, 50.34], [2.87, 0.98, 48.95], [1.02, 1.21, 48.85], [1.07, 10.35, 48.31], [5.26, 0.97, 47.96], [3.7, 0.91, 47.47], [3.46, 10.31, 47.07], [1.73, 1.02, 46.63], [1.46, 10.4, 46.24], [5.86, 10.35, 45.72], [4.11, 0.98, 45.36], [4.15, 10.13, 44.83], [2.32, 10.31, 44.76], [0.67, 1.09, 43.41], [4.47, 10.16, 43.31], [2.83, 0.94, 41.96], [1.02, 1.08, 41.87], [1.03, 10.27, 41.31], [5.21, 0.88, 41.05], [3.7, 1.06, 40.46], [3.44, 10.28, 40.09], [1.66, 0.98, 39.66], [1.4, 10.2, 39.3], [5.83, 10.38, 38.71], [4.07, 0.98, 38.45], [4.09, 10.17, 37.88], [2.28, 10.31, 37.8], [0.64, 1.09, 36.45], [4.44, 10.16, 36.34], [2.84, 0.91, 35.03], [1.01, 1.07, 34.94], [1.06, 10.25, 34.4], [5.24, 0.92, 34.08], [3.7, 0.93, 33.55], [3.44, 10.22, 33.11], [1.68, 0.95, 32.74], [1.38, 10.31, 32.4], [5.79, 10.26, 31.9], [4.05, 0.93, 31.55], [4.0, 10.1, 31.05], [2.22, 10.27, 30.85], [4.59, 10.4, 29.6], [0.59, 4.96, 50.34], [2.87, 4.71, 48.95], [1.02, 4.93, 48.85], [1.07, 2.9, 48.31], [5.26, 4.69, 47.96], [3.7, 4.63, 47.47], [3.46, 2.86, 47.07], [1.73, 4.74, 46.63], [1.46, 2.95, 46.24], [5.86, 2.91, 45.72], [4.11, 4.71, 45.36], [4.15, 2.68, 44.83], [2.32, 2.87, 44.76], [0.67, 4.82, 43.41], [4.47, 2.72, 43.31], [2.83, 4.67, 41.96], [1.02, 4.81, 41.87], [1.03, 2.82, 41.31], [5.21, 4.6, 41.05], [3.7, 4.79, 40.46], [3.44, 2.83, 40.09], [1.66, 4.7, 39.66], [1.4, 2.75, 39.3], [5.83, 2.93, 38.71], [4.07, 4.71, 38.45], [4.09, 2.72, 37.88], [2.28, 2.87, 37.8], [0.64, 4.82, 36.45], [4.44, 2.72, 36.34], [2.86, 4.65, 35.01], [1.01, 4.79, 34.93], [1.05, 2.82, 34.38], [5.24, 4.65, 34.05], [3.69, 4.61, 33.53], [3.44, 2.79, 33.14], [1.7, 4.66, 32.7], [1.41, 2.85, 32.35], [5.82, 2.82, 31.76], [4.09, 4.62, 31.41], [4.09, 2.6, 30.9], [2.29, 2.77, 30.84], [4.51, 2.43, 29.37]], "largest_force_eV_per_A": 0.076}, "notes_on_the_results": {"warnings": ["The slab of Mg₂SiO₄ carries a field, by which its levels are put 0.18 eV higher at the interface than in its middle. The values are less sure for that.", "Mg₂SiO₄'s bare levels, and so the dipole, are those of its partly filled plane, and may be far from a real surface's. So may the line-up, where the crystals hardly bond.", "In r²SCAN's narrower gaps the two crystals' bands overlap, so charge that passes between them may make the offsets too small."]}, "run_times": ["structure search with the learned potential PET-MAD and D3 (266 atoms): 717 s on 16 vCPUs (AMD EPYC).", "r²SCAN+rVV10 potentials and edges of a bulk crystal in our DFT code, 2 runs (14 to 28 atoms): 6 to 7 s each on 16 vCPUs (AMD EPYC, Intel Xeon).", "HSE06 band edges of a bulk crystal in our DFT code, 2 runs (14 to 28 atoms): 11 to 14 s each on 16 vCPUs (AMD EPYC, Intel Xeon).", "r²SCAN+rVV10 relaxation of a slab in our DFT code, 3 runs (126 to 266 atoms): 130 to 3,484 s each on 16 vCPUs (AMD EPYC).", "r²SCAN+rVV10 single point of a slab in our DFT code, 3 runs (126 to 266 atoms): 71 to 481 s each on 16 vCPUs (AMD EPYC)."]}